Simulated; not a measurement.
{"property": "segregation of a dopant, solute or vacancy to a planar fault", "host": "AlAs", "host_structure": "zinc-blende", "fault": "intrinsic stacking fault on (1 1 1)", "guest": "Bi on a site of As, neutral", "series": ["Guests on sites of As at the intrinsic stacking fault on (1 1 1) in zinc-blende AlAs"], "definition": "A segregation energy is that of the cell with the guest at a site, less that with it at the reference, 12.7 Å from the fault's middle. A negative one means that the fault binds the guest. The record is for this charge alone, which needn't be the stable one.", "method": "r²SCAN, with plane waves and PAW, in a fixed periodic cell of 192 sites, in which the faults lie 26 Å apart and the guest 13.9 Å from its images. The learned potential PET-MAD, which knows no charge, relaxed 20 starts, with the guest or its neighbours pushed off each site. r²SCAN relaxed every atom, from each ideal site, shaken and without symmetry. The plane waves faded out smoothly about a cutoff of 390 eV, with Gaussian smearing of 0.01 eV, and energies are taken to zero width. The k-mesh was 2×2×1, shifted off Γ. The DFT code's search for lower electronic states ran on each final structure, and included magnetic ones. HSE06 and PBEsol repeated the main sites as single points on r²SCAN's structures, at 300 and 300 eV. The structures were scaled by 0.999 for PBEsol, which brings the pure host to that functional's own volume. There is no spin–orbit coupling, and no vibration or temperature. Neighbours are listed out to 3.00 Å, or to 1.22 times the nearest one's distance if that is more.", "known_errors": "No segregation energy has been checked against a measurement. Wider or longer cells moved ten guests' energies by 0.003 eV (3%) on average, and at most by 0.019. A search with about three times the starts, and harder shakes, changed one of 32 cases drawn at random by over 0.01 eV: an interstitial H, by 0.08. None of those guests had a lone pair.", "segregation_energy_on_the_site_nearest_the_fault's_middle_eV": {"r2SCAN": -0.025, "HSE06": -0.021, "PBEsol": -0.022}, "agreement": "The methods agree on the sign. They span 0.004, or 18% of their mean size.", "sites": [{"height_ang": -0.41, "segregation_energy_eV": {"r2SCAN": -0.025, "HSE06": -0.021, "PBEsol": -0.022}, "r2SCAN": {"without_the_guest": {"stacking": "hexagonal", "neighbours_ang": "3 Al at 2.461, 1 Al at 2.467", "bader_charge_e": -2.11}, "neighbours_ang": "4 Al at 2.655", "move_off_the_site_ang": 0.01, "bader_charge_e": -1.81, "gap_on_a_mesh_that_misses_the_band_edges_eV": 2.0}}, {"height_ang": 2.88, "segregation_energy_eV": {"r2SCAN": -0.018, "HSE06": -0.015, "PBEsol": -0.016}, "r2SCAN": {"without_the_guest": {"stacking": "hexagonal", "neighbours_ang": "3 Al at 2.459, 1 Al at 2.467", "bader_charge_e": -2.11}, "neighbours_ang": "3 Al at 2.650, 1 Al at 2.660", "move_off_the_site_ang": 0.0, "bader_charge_e": -1.81, "gap_on_a_mesh_that_misses_the_band_edges_eV": 2.01}}, {"height_ang": -3.7, "segregation_energy_eV": {"r2SCAN": -0.008}, "r2SCAN": {"without_the_guest": {"stacking": "cubic", "neighbours_ang": "4 Al at 2.461", "bader_charge_e": -2.11}, "neighbours_ang": "4 Al at 2.652", "move_off_the_site_ang": 0.01, "bader_charge_e": -1.81, "gap_on_a_mesh_that_misses_the_band_edges_eV": 2.01}}, {"height_ang": -10.26, "segregation_energy_eV": {"r2SCAN": 0.0}, "r2SCAN": {"without_the_guest": {"stacking": "cubic", "neighbours_ang": "4 Al at 2.459", "bader_charge_e": -2.11}, "neighbours_ang": "4 Al at 2.650", "move_off_the_site_ang": 0.0, "bader_charge_e": -1.81, "gap_on_a_mesh_that_misses_the_band_edges_eV": 2.05}}, {"height_ang": 12.71, "role": "the reference", "stands_at_eV": 0.0, "r2SCAN": {"without_the_guest": {"stacking": "cubic", "neighbours_ang": "4 Al at 2.459", "bader_charge_e": -2.11}, "neighbours_ang": "4 Al at 2.650", "move_off_the_site_ang": 0.0, "bader_charge_e": -1.81, "gap_on_a_mesh_that_misses_the_band_edges_eV": 2.05}}], "change_in_the_fault's_energy_for_each_percent_of_those_sites_mJ_per_m2": {"about": "It's an estimate for dilute guests spread at random, with no segregation. One part sums the energies on the 3 atomic planes of As nearest the fault, and is uncertain by about 0.2, from the reference alone. The other is from the fault's own stress, as each per cent changes the lattice by +0.113%, taken as alike along all axes.", "r2SCAN": 0.0, "its_parts": {"from_the_sites": -0.6, "from_the_lattice": 0.5}}, "relaxation_volume_at_the_reference_from_the_cell's_pressure_r2SCAN_ang3": 15.5, "clean_fault_r2SCAN": {"energy_mJ_per_m2": 27.0, "expansion_along_the_normal_ang": 0.024, "volume_for_each_site_ang3": 22.91}, "perfect_crystal_r2SCAN": {"space_group": "F-43m (216)", "unstrained_cell_to_which_the_indices_refer": {"a_ang": 5.679, "b_ang": 5.679, "c_ang": 5.679, "alpha": 90.0, "beta": 90.0, "gamma": 90.0}, "bulk_modulus_at_fixed_shape_and_sites_GPa": 76, "unstrained_gap_eV": 1.81}, "structures_r2SCAN": {"about": "The atoms are those nearest the guest, in Å from it, with z along the fault's normal.", "cell_ang": [[12.047, -6.955, 0.0], [0.0, 13.91, 0.0], [0.0, 0.0, 26.253]], "at_a_height_of_-0.41_ang": ["Bi 0.000 0.000 0.000", "Al 2.159 1.250 0.904", "Al -0.002 -2.496 0.904", "Al -2.161 1.248 0.903", "Al -0.003 0.002 -2.658", "As 4.066 0.004 0.013", "As 2.030 -3.523 0.012", "As -2.035 -3.524 0.012", "As 2.034 3.525 0.012", "As -4.070 0.004 0.012", "As -2.038 3.523 0.012", "As 2.034 1.178 -3.332", "As -0.003 -2.351 -3.333", "As -2.041 1.179 -3.332", "As -0.002 -2.347 3.353", "As 2.033 1.177 3.354", "As -2.036 1.176 3.353", "Al -0.002 0.002 4.104"], "at_the_reference": ["Bi 0.000 0.000 0.000", "Al -2.161 -1.249 0.888", "Al 0.000 2.496 0.888", "Al 2.162 -1.248 0.886", "Al 0.001 -0.002 -2.652", "As 2.034 3.522 0.000", "As -4.067 0.000 0.000", "As -2.034 3.522 0.000", "As 4.068 0.000 0.000", "As -2.033 -3.523 0.001", "As 2.034 -3.523 0.000", "As 2.038 1.175 -3.326", "As -2.037 1.175 -3.326", "As 0.001 -2.355 -3.326", "As 2.036 -1.175 3.330", "As -2.034 -1.175 3.331", "As 0.000 2.349 3.332"]}, "run_times": ["r²SCAN relaxation of the perfect crystal, in the DFT code (2 atoms): 7 s on 8 vCPUs (AMD EPYC).", "r²SCAN relaxation of a fault, with single points of it and of the perfect crystal, in the DFT code (16 atoms): 43 s on 16 vCPUs (AMD EPYC).", "a search of a guest's sites and forms on the learned potential PET-MAD (192 atoms): 66 s on 16 vCPUs (Intel Xeon).", "r²SCAN runs of the wide cell without a guest, in the DFT code, 2 runs (192 atoms): 53 to 117 s each on 16 vCPUs (AMD EPYC, AMD EPYC 9755).", "r²SCAN relaxation and single point of a guest at one site, in the DFT code, 5 runs (192 atoms): 383 to 951 s each on 16 vCPUs (AMD EPYC, Intel Xeon).", "HSE06 single points on r²SCAN's structures, in the DFT code (192 atoms): 2,197 s on 32 vCPUs (AMD EPYC 9755).", "PBEsol search for the perfect crystal's volume, in the DFT code (2 atoms): 4 s on 8 vCPUs (AMD EPYC).", "PBEsol single points on r²SCAN's structures, in the DFT code, 3 runs (192 atoms): 150 to 249 s each on 16 vCPUs (AMD EPYC 9755, Intel Xeon 6975P-C)."]}